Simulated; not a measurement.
{"material": "amorphous As₁₂Ge₆Te₅₀.₈Se₃₁.₂", "family": "chalcogenide glasses", "design": {"Ge": 6, "As": 12, "Sb": 0, "Si": 0, "Ga": 0, "chalcogens": {"Te": 62, "Se": 38}}, "nominal_atomic_percent": {"As": 12, "Ge": 6, "Te": 50.84, "Se": 31.16}, "method": "One small cell of this glass, which a learned potential quenched from the melt. r²SCAN-D3 in the DFT code relaxed the atoms without spin, in a cell whose volume the potential had set, and HSE06 was run on the result. A gap lies between a cell's highest filled and lowest empty levels at Γ. The gap without tail states leaves about four orbitals per hundred atoms out of each band. The formation energy is from the elements' crystals, with no correction. The quench is many orders of magnitude faster than any real melt's, and the glass has no hydrogen or pores, so a deposited film may be denser or lighter. This composition may crystallise or unmix when it is really melted. In tests r²SCAN-D3 lowered the potential's resting cells by 20 to 75 meV/atom, so the potential's structures are approximate.", "check_against_measurements": "None of these values has been checked against measurements.", "atoms_in_the_cell": {"As": 10, "Ge": 5, "Se": 25, "Te": 41}, "shows_crystalline_order": false, "formation_energy_ev_per_atom": 0.029, "r2scan_gap_ev": 0.827, "r2scan_gap_without_tail_states_ev": 1.157, "hse06_gap_ev": 1.221, "hse06_gap_without_tail_states_ev": 1.573, "relaxation": {"converged": true, "steps": 30, "energy_change_ev": -3.396, "largest_force_left_ev_per_angstrom": 0.042}, "structure_from_the_learned_potential": {"cubic_cell_side_angstrom": 13.99, "positions_angstrom": {"As": [[8.557, 9.046, 2.916], [7.994, 6.684, 2.201], [12.915, 6.544, 5.293], [8.682, 8.214, 13.406], [5.935, 7.154, 11.997], [11.917, 7.129, 1.596], [13.8, 12.162, 4.515], [11.012, 7.778, 11.009], [0.252, 11.574, 0.939], [8.798, 2.042, 4.154]], "Ge": [[5.831, 3.762, 12.61], [9.437, 6.766, 5.523], [0.061, 7.495, 12.448], [10.269, 13.125, 5.069], [2.01, 13.531, 6.954]], "Se": [[4.877, 5.697, 13.612], [12.765, 5.884, 13.63], [10.434, 8.577, 4.331], [9.183, 9.301, 11.303], [0.21, 0.321, 5.601], [11.052, 5.052, 5.684], [8.84, 7.422, 7.739], [7.759, 3.054, 13.842], [10.107, 2.006, 2.089], [4.125, 0.432, 6.284], [11.675, 12.371, 3.31], [0.314, 4.957, 6.54], [1.733, 11.174, 11.548], [1.349, 12.705, 2.75], [4.806, 0.708, 2.276], [11.239, 0.002, 13.782], [6.41, 9.007, 13.517], [2.192, 12.18, 13.631], [7.515, 5.889, 4.45], [13.452, 5.881, 3.025], [10.069, 5.565, 1.714], [12.671, 9.341, 11.913], [0.735, 9.276, 1.679], [8.137, 13.703, 4.167], [9.772, 9.735, 0.957]], "Te": [[12.595, 11.907, 8.278], [1.857, 3.093, 3.728], [2.155, 8.154, 13.861], [9.84, 3.084, 12.265], [11.294, 7.946, 8.376], [11.012, 0.451, 9.872], [2.363, 10.944, 6.647], [6.749, 3.155, 6.648], [3.832, 8.169, 10.743], [9.121, 5.045, 10.503], [0.702, 6.653, 10.033], [0.145, 9.624, 7.837], [6.707, 0.697, 10.157], [10.898, 1.581, 5.848], [12.713, 2.422, 8.823], [10.117, 11.441, 7.044], [4.691, 7.8, 3.258], [12.538, 13.053, 11.822], [1.855, 4.315, 11.042], [13.748, 1.975, 0.521], [8.222, 12.503, 11.005], [2.521, 6.286, 6.721], [12.473, 2.17, 3.067], [4.334, 2.434, 7.894], [4.978, 8.197, 8.232], [5.38, 13.935, 13.891], [1.593, 0.314, 9.396], [6.322, 10.619, 8.49], [8.468, 1.434, 8.049], [5.889, 3.019, 2.43], [1.951, 3.582, 1.028], [4.272, 4.273, 4.367], [2.213, 7.94, 4.487], [6.39, 4.509, 10.146], [13.286, 3.291, 11.411], [7.053, 10.811, 5.85], [3.502, 12.452, 10.188], [4.721, 11.778, 4.543], [4.908, 10.323, 2.176], [8.735, 13.183, 13.622], [3.966, 1.906, 12.453]]}}, "structure_relaxed_by_dft": {"cubic_cell_side_angstrom": 13.99, "positions_angstrom": {"As": [[8.364, 9.249, 3.225], [7.583, 6.916, 2.7], [12.866, 6.451, 5.356], [7.917, 8.377, 13.693], [5.638, 7.387, 11.671], [11.416, 6.93, 1.822], [0.217, 11.913, 4.58], [10.547, 7.607, 11.364], [0.583, 11.548, 0.901], [9.066, 1.657, 3.676]], "Ge": [[5.722, 4.023, 12.32], [9.511, 7.014, 5.807], [13.461, 7.111, 12.846], [10.705, 12.855, 4.905], [2.161, 13.577, 7.027]], "Se": [[4.504, 5.899, 13.194], [12.01, 5.516, 13.857], [10.523, 8.575, 4.318], [8.719, 9.139, 11.564], [0.399, 0.182, 5.487], [10.963, 5.177, 6.163], [8.869, 7.968, 7.892], [7.833, 3.998, 13.419], [10.517, 2.193, 1.79], [4.04, 0.691, 6.079], [12.162, 12.041, 3.227], [0.525, 4.886, 6.143], [1.959, 10.841, 11.649], [1.741, 12.46, 2.782], [5.955, 1.299, 2.397], [11.707, 13.437, 13.67], [5.706, 9.304, 13.216], [2.689, 11.281, 13.854], [7.307, 6.555, 5.073], [13.053, 5.695, 3.08], [9.465, 5.521, 2.231], [12.211, 9.074, 12.385], [0.184, 9.221, 1.749], [8.752, 13.239, 3.56], [9.079, 9.996, 1.041]], "Te": [[12.84, 12.136, 8.233], [2.532, 2.472, 3.57], [1.565, 7.727, 0.267], [9.277, 2.799, 11.625], [11.121, 8.528, 8.96], [11.018, 0.575, 9.771], [2.624, 11.027, 6.655], [6.864, 2.9, 6.367], [3.711, 8.035, 10.005], [8.876, 4.877, 9.807], [0.088, 6.317, 10.472], [0.586, 9.996, 8.281], [6.67, 0.335, 9.775], [10.981, 1.429, 5.558], [12.886, 2.47, 8.855], [10.465, 11.307, 7.006], [4.28, 7.602, 3.017], [12.248, 12.522, 11.343], [1.563, 4.233, 11.518], [0.329, 1.626, 0.576], [8.23, 12.608, 11.336], [2.39, 6.625, 6.725], [12.796, 1.803, 2.933], [4.743, 2.399, 8.005], [5.4, 8.13, 7.87], [5.959, 0.385, 13.97], [1.621, 0.376, 9.475], [6.15, 10.839, 8.43], [8.531, 1.016, 7.711], [6.142, 3.855, 2.123], [1.823, 3.848, 1.23], [4.342, 4.381, 4.251], [2.001, 8.171, 4.486], [6.115, 4.721, 9.763], [13.426, 2.488, 11.67], [7.185, 11.7, 6.099], [3.442, 12.531, 10.47], [4.948, 11.988, 4.437], [5.238, 10.173, 2.358], [9.172, 0.089, 13.541], [4.202, 1.888, 12.505]]}}, "run_times": ["a learned potential's quench at 0.5 K/ps in LAMMPS, 4 melts to a run, 4 runs (398 to 401 atoms): 5,544 to 5,718 s each on 4 vCPUs (AMD EPYC).", "a learned potential's quench of 6 small cells in LAMMPS (81 atoms): 272 s on 4 vCPUs (AMD EPYC).", "r²SCAN-D3 relaxation, 6 runs (81 to 83 atoms): 279 to 557 s each on 16 vCPUs (AMD EPYC, Intel Xeon).", "r²SCAN-D3 single point, 6 runs (81 to 83 atoms): 13 to 54 s each on 16 vCPUs (AMD EPYC, Intel Xeon).", "HSE06 single point, 6 runs (81 to 83 atoms): 34 to 136 s each on 16 vCPUs (AMD EPYC, Intel Xeon)."]}